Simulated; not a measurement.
{"formula": "CsTiAt3", "space_group": "P6_3/mmc", "property": "altermagnetism and spin splitting", "method": {"name": "r²SCAN+rVV10", "program": "dft", "known_error": "Its classing of a given order agreed with a second analysis for all 137 antiferromagnets in our tests, so it is as sure as the calculated order and structure."}, "notes": ["These values belong to the calculated collinear order, which may well not be the real one, and another order would have others.", "The values leave out spin–orbit coupling.", "The remaining notes are on the crystal's structure and ground state.", "Nearly all the compounds of At from which the hull is built are copies of like elements' compounds, so a missing competing phase is likelier than usual.", "Spin–orbit coupling, left out unless a result names it, is strong in At. In our r²SCAN tests it raised four astatides' formation energies by 0.2 eV per At atom, lowered KAtF₄'s by as much, and narrowed the astatides' gaps by up to 0.9 eV.", "Without a U, the gap in r²SCAN+rVV10 of a compound with moments on an open d shell can be several times too narrow.", "r²SCAN+rVV10 can choose the wrong magnetic order, or give one to a crystal that really has none."], "caution": "The crystal's structure or ground state is in some doubt; see the notes after the results.", "values": {"is_altermagnet": false, "largest_spin_moment_within_a_sphere_μB": 1.61, "best_other_order_less_best_altermagnet_meV_per_magnetic_atom": -228}, "structure": {"cell": {"a": 8.389, "c": 6.884}, "sites": [["Cs", "2c", "1/3", "2/3", 0.25], ["Ti", "2a", 0, 0, 0], ["At", "6h", 0.8314, 0.6628, 0.25]], "relaxed_in": "r²SCAN+rVV10", "starting_structure": "a guess, made by putting other elements into another crystal's structure, with its cell estimated from like compounds, by learned potentials and a fit to DFT's volumes"}, "ground_state": {"method": "r²SCAN+rVV10", "program": "dft", "energy_above_hull_meV_per_atom": 0, "magnetic_order": "antiferromagnetic"}, "notes_on_the_results": {"notes": ["In the calculated order, spins are opposed in all of the Ti–Ti pairs at 3.44 Å. The real crystal's pattern can be another.", "It isn't an altermagnet, since a translation takes one spin's atoms to the other's, which makes the two spins' bands the same at every k-point. Of the orders that were searched, the best altermagnet lies 228 meV per Ti higher. That compares the best order of each sort on the structure and k-points of the search's rougher runs, and so leaves out what each gains by relaxing. The two oppose about the same shares of the near pairs of spins, so a list of orders by those shares may show them as one.", "The remaining notes are on the crystal's structure and ground state.", "A non-collinear magnetic order, of which none was calculated, is likely to be lower.", "In its magnetic order, a distortion shifts atoms by up to 0.02 Å, which is averaged out in the structure that is given.", "The ground state's band edges weren't searched for again with spin–orbit coupling, so its gap with that may be too wide."]}}